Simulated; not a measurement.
{"series": "Adsorption of the compounds MCl4 on bare NiSi(010), in the setting Pnma, whose b is the shortest axis", "what_changes": "the central atom M", "about": "These values are gathered from the members' own records, and the series may have further members that aren't given here. A pair of members is compared in the methods that have both. The methods disagree on it if two put it in opposite orders, each by more than any stated margin, and it's otherwise too close to tell if one is within that margin. Signs are counted likewise. A percentage is null where the mean size is within the margin. Agreement between methods doesn't show that they're right.", "quantities": [{"quantity": "adsorption energy, in eV", "methods_and_checks": ["Plane-wave PAW DFT, with one adsorbate in a periodic slab's cell. A learned potential proposed the poses, r²SCAN+rVV10 relaxed the best, and the other functionals took its lowest structure, which they relaxed again on metals and left as it was elsewhere, so another form may be lower in them. Each value is for the lowest structure found in which the adsorbate stays whole, counted from the clean slab and the free adsorbate, and is negative for binding. A member that reacted in every start, or in effect in its lowest structure, is missing. Reactions weren't searched for and no barrier was calculated, so a member with no remark on a lower product may be only metastable too. Members can also differ in their cell, as each one's coverage shows, and unlike surfaces in their slab's thickness and in how fully they're ended."], "members": [{"member": "SiCl4", "note": "0.9 per nm²; Cl bonded to the surface's Ni at 2.33 Å; counted from a metastable form of the clean slab; the search also met a lower product of a reaction, at -2.17 eV in r²SCAN+rVV10; its class is unchecked against measurements; its own record has a doubt", "r²SCAN+rVV10": -1.4, "rev-vdW-DF2": -1.22}, {"member": "TiCl4", "note": "0.9 per nm²; Ti bonded to the surface's Si at 2.58 Å; counted from a metastable form of the clean slab; its class is unchecked against measurements; its own record has a doubt. ", "r²SCAN+rVV10": -2.32, "rev-vdW-DF2": -1.83, "vdW-DF2": -0.72}, {"member": "GeCl4", "note": "0.9 per nm²; Cl bonded to the surface's Ni at 2.29 Å, with 1 Ge–Cl bond much stretched; counted from a metastable form of the clean slab; the search also met a lower product of a reaction, at -3.54 eV in r²SCAN+rVV10; its class is unchecked against measurements; its own record has a doubt", "r²SCAN+rVV10": -2.71}, {"member": "ZrCl4", "note": "0.9 per nm²; Zr bonded to the surface's Ni at 2.87 Å, with 2 Ni–Si and 1 Si–Si bonds of the slab opened; counted from a metastable form of the clean slab; its class is unchecked against measurements; its own record has a doubt", "r²SCAN+rVV10": -2.48, "rev-vdW-DF2": -1.96}, {"member": "SnCl4", "note": "0.9 per nm²; Cl bonded to the surface's Si at 2.20 Å, with 2 Sn–Cl bonds much stretched; counted from a metastable form of the clean slab; the search also met a lower product of a reaction, at -4.30 eV in r²SCAN+rVV10; its class is unchecked against measurements; its own record has a doubt", "r²SCAN+rVV10": -3.7, "rev-vdW-DF2": -3.48}, {"member": "HfCl4", "note": "0.9 per nm²; Hf bonded to the surface's Ni at 2.42 Å; counted from a metastable form of the clean slab; its class is unchecked against measurements; its own record has a doubt", "r²SCAN+rVV10": -2.07, "rev-vdW-DF2": -1.69, "vdW-DF2": -0.49}], "agreement": {"margin": 0.05, "all methods": {"on_each_member's_sign": {"agree": 5, "disagree": 0}, "on_each_pair's_order": {"agree": 10, "disagree": 0}}, "rev-vdW-DF2 against r²SCAN+rVV10": {"on_each_member's_sign": {"agree": 5, "disagree": 0}, "on_each_pair's_order": {"agree": 10, "disagree": 0}, "mean_difference": 0.358, "mean_absolute_difference_as_percent_of_the_mean_size": 15.0, "mean_absolute_difference_in_changes_between_members_as_percent_of_their_mean_size": 19.0}, "vdW-DF2 against r²SCAN+rVV10": {"on_each_member's_sign": {"agree": 2, "disagree": 0}, "on_each_pair's_order": {"agree": 1, "disagree": 0}, "mean_difference": 1.59, "mean_absolute_difference_as_percent_of_the_mean_size": 72.4, "mean_absolute_difference_in_changes_between_members_as_percent_of_their_mean_size": 8.0}}}]}